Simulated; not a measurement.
{"property": "nucleation of a metal on a surface: a small cluster, flat against heaped", "metal": "Zn", "atoms": 5, "substrate": "Rh(111)", "series": ["Zn clusters on Rh(111), by the number of atoms", "Clusters of 5 atoms on Rh(111), by the metal", "Clusters of 5 Zn atoms, by the substrate"], "slab": "The slab was cut from the bulk crystal, and its lowest 32 atoms are held. Its cell has 64 atoms.", "method": "Plane-wave PAW DFT, with a dipole correction, a 3×3 k-mesh and 0.15 eV of Gaussian smearing, from which the energies are extrapolated to none. PBEsol (cutoff 420 eV) chose the structures. r²SCAN+rVV10 (450 eV) and RPBE (420 eV) relaxed those again wherever they give a value, with no wider search. Each of these has its own lattice constant. In the DFT code each final energy had a search for lower electronic states with collinear spins, which doesn't try every magnetic order. There is no spin–orbit, zero-point or thermal term, and no vibrations were calculated. The free atom is in each method's lowest state, which needn't be the real atom's.", "search": "The learned potentials PET-MAD-S v1.6.0 and PET-OMat-S v1.0.0 (with D3) relaxed 200 random, grown and altered starts, and any that split or came within 4.3 Å of its periodic image was dropped. PBEsol at 420 eV on a 2×2 k-mesh shifted off Γ began to relax 13 of their low structures, and went on with 3, of which 3 had the full settings. A potential also chose some of the relaxations' steps, but every structure here ends on DFT's own forces (at most 0.06 eV/Å, or 0.08 in the other relaxed methods).", "definitions": "A cluster is heaped if an atom sits on top of others, or stands over 1.2 Å above one and clearly further from the slab, so an upright one counts. Any other is called flat, and can be tilted, puckered or even three-dimensional. Either may be a saddle. One under which a bond of the slab has parted counts apart, as reacted. Reactions, alloying and defects weren't searched for. But for their difference, the energies are of the lower of flat and heaped, and a positive binding is a gain.", "known_errors": "This method missed our own marks against measurements. In r²SCAN+rVV10, dimers' binding on metals had a median error of 47% (0.09 eV; always guessing the measured median gives 34%), too strong in 6 of 14, with the right sign in 10 of 11 changes over 0.1 eV. Lone atoms' binding, nearly all on metals, had a median error of 26% (0.53 eV; always guessing the measured median gives 15%), too strong in 21 of 26, with the right sign in 48 of 62 changes over 0.1 eV. Whether the flat cluster of six is the lower gave the observed wetting in 50 of 59 pairs, and wrongly said 'wets' in 9 and 'does not wet' in 0, while guessing that metals alone are wetted gets 50. No nitride, silica or passivated face was among these. A search of twice the effort from another seed, on 25 random pairs of this sort, ended over 0.1 eV lower for 8 of 129 structures and as much higher for 1 (by at most 1.2 eV, or 11% of that one's binding against free atoms). It found 6 forms that the first hadn't, and missed 3. With a denser mesh (and a metal one layer thicker) or a wider sheet, the binding per atom of 12 clusters of four against free atoms moved by at most 0.09 eV (2%). Heaped less flat moved by at most 0.11 eV (10% of its mean size), but for one case whose new search missed the lowest heap, by 2.0 eV.", "doubts": ["Some of these results are doubtful; see the notes after them."], "energies_eV": {"heaped less flat, for the whole cluster (positive if flat is lower)": {"PBEsol": 0.74, "r²SCAN+rVV10": 0.76, "RPBE": 0.54}, "binding per atom, against lone adatoms": {"PBEsol": 0.15, "r²SCAN+rVV10": 0.16, "RPBE": 0.07}, "binding of the last atom, against a lone adatom": {"PBEsol": 0.32, "r²SCAN+rVV10": 0.33, "RPBE": 0.15}, "energy per atom over the bulk metal": {"PBEsol": -0.57, "r²SCAN+rVV10": -0.58, "RPBE": -0.57}, "binding per atom, against free atoms": {"PBEsol": 2.15, "r²SCAN+rVV10": 2.26, "RPBE": 1.31}, "binding against two clusters, of 3 and 2 atoms": {"PBEsol": 0.38, "r²SCAN+rVV10": 0.39, "RPBE": 0.19}}, "agreement_on_the_sign": {"heaped less flat, for the whole cluster (positive if flat is lower)": "all 3 methods agree", "binding per atom, against lone adatoms": "all 3 methods agree"}, "structures_in_PBEsol": {"surface_cell_ang": [[10.69, 0.0], [5.35, 9.26]], "flat": {"shape": "planar", "raised_atoms": 0, "distances_between_neighbours_ang": [2.66, 2.66, 2.66, 2.66, 2.67, 2.7, 2.7], "each_atom's_nearest_in_the_slab_ang": ["Rh 2.55, Rh 2.55, Rh 2.64", "Rh 2.51, Rh 2.53, Rh 2.53", "Rh 2.51, Rh 2.53, Rh 2.53", "Rh 2.53, Rh 2.55, Rh 2.56", "Rh 2.53, Rh 2.55, Rh 2.56"], "heights_over_the_clean_slab's_highest_atom_but_H_ang": [2.08, 2.02, 2.02, 2.04, 2.04], "largest_move_of_a_slab_atom_but_H_ang": 0.07, "bader_charge_e": 1.13, "atoms'_Hirshfeld_moments_muB": [0.0, 0.0, 0.0, 0.0, 0.0], "moment_of_the_cell_muB": 0.0, "work_function_eV": 4.4, "binding_within_the_cluster_lifted_off_and_frozen_eV": 1.16, "binding_of_that_frozen_cluster_to_the_slab_eV": 9.6, "distance_to_its_periodic_image_ang": 5.4, "atoms_from_its_middle_ang": ["Zn 0.00 -0.96 0.04", "Zn 2.66 -0.91 -0.02", "Zn -2.66 -0.91 -0.02", "Zn -1.34 1.39 0.00", "Zn 1.33 1.39 0.00"], "nearest_slab_atoms_ang": ["Rh -1.33 -1.73 -1.99", "Rh 1.33 -1.73 -1.99", "Rh -2.72 0.67 -1.99", "Rh 2.72 0.67 -1.99", "Rh 4.03 -1.69 -2.00", "Rh -4.03 -1.69 -2.00", "Rh 1.34 2.99 -1.99", "Rh -1.34 2.99 -1.99", "Rh 0.00 0.65 -2.06"]}, "heaped": {"shape": "three-dimensional", "raised_atoms": 1, "distances_between_neighbours_ang": [2.48, 2.48, 2.48, 2.48, 2.75, 2.77, 3.25, 3.25], "each_atom's_nearest_in_the_slab_ang": ["Rh 2.51, Rh 2.54, Rh 2.57", "Rh 2.50, Rh 2.54, Rh 2.58", "Rh 2.50, Rh 2.54, Rh 2.58", "Rh 2.51, Rh 2.54, Rh 2.57", "Rh 3.53"], "heights_over_the_clean_slab's_highest_atom_but_H_ang": [2.03, 2.02, 2.02, 2.03, 3.29], "largest_move_of_a_slab_atom_but_H_ang": 0.06, "bader_charge_e": 1.03, "atoms'_Hirshfeld_moments_muB": [0.0, 0.0, 0.0, 0.0, 0.0], "moment_of_the_cell_muB": 0.0, "work_function_eV": 4.44, "binding_within_the_cluster_lifted_off_and_frozen_eV": 1.2, "binding_of_that_frozen_cluster_to_the_slab_eV": 8.82, "distance_to_its_periodic_image_ang": 6.5, "atoms_from_its_middle_ang": ["Zn -2.10 -0.38 -0.25", "Zn 2.10 0.39 -0.26", "Zn 0.72 -2.01 -0.26", "Zn -0.72 2.01 -0.25", "Zn 0.01 0.00 1.01"], "nearest_slab_atoms_ang": ["Rh 0.66 -3.51 -2.25", "Rh 3.38 1.18 -2.25", "Rh -3.38 -1.17 -2.25", "Rh -0.67 3.51 -2.25", "Rh 2.04 -1.18 -2.26", "Rh -2.04 1.18 -2.25", "Rh 0.67 1.19 -2.25", "Rh -0.69 -1.18 -2.25"]}}, "lone_adatom": {"binding_against_the_free_atom_eV": {"PBEsol": 2.0, "r²SCAN+rVV10": 2.1, "RPBE": 1.24}, "in_PBEsol": {"each_atom's_nearest_in_the_slab_ang": ["Rh 2.49, Rh 2.49, Rh 2.49"], "heights_over_the_clean_slab's_highest_atom_but_H_ang": [1.93], "largest_move_of_a_slab_atom_but_H_ang": 0.06, "bader_charge_e": 0.34, "atoms'_Hirshfeld_moments_muB": [0.0], "moment_of_the_cell_muB": 0.0, "work_function_eV": 4.84}}, "free_atom's_unpaired_electrons": {"PBEsol": 0.0, "r²SCAN+rVV10": 0.0, "RPBE": 0.0}, "bulk_metal_cohesive_energy_eV": {"PBEsol": 1.58, "r²SCAN+rVV10": 1.69, "RPBE": 0.74}, "clean_slab_in_PBEsol": {"work_function_eV": 5.29}, "other_runs": "Those of the lone adatom, the clean slab and the other references are in this pair's record of two atoms, and each smaller cluster's in its own.", "notes_on_the_results": {"doubts": ["With 4 and 5 Zn a learned potential gave a lower structure that came too near its periodic image, such as an endless chain, so a larger cell may hold a lower and longer shape.", "The clean slab is magnetic in r²SCAN+rVV10, which may be an artefact, and the energies there include whatever of that magnetism the metal quenches."]}, "run_times": ["search for a cluster's structures on the learned potential PET-MAD-S v1.6.0 (69 atoms): 598 s on 8 vCPUs (AMD EPYC).", "search for a cluster's structures on the learned potential PET-OMat-S v1.0.0 (69 atoms): 314 s on 8 vCPUs (AMD EPYC).", "PBEsol points of a first look at a cluster (first steps chosen on PET-MAD-S v1.6.0, corrected to them), in the DFT code, 6 runs (69 atoms): 17 to 18 s each on one H100.", "PBEsol points of a first look at a cluster (first steps chosen on PET-OMat-S v1.0.0, corrected to them), in the DFT code, 7 runs (69 atoms): 15 to 19 s each on one H100.", "PBEsol points that relax a cluster, with the search for lower states (first steps chosen on PET-OMat-S v1.0.0, corrected to them), in the DFT code, 2 runs (69 atoms): 26 to 27 s each on one H100.", "PBEsol points that relax a cluster, with the search for lower states (first steps chosen on PET-MAD-S v1.6.0, corrected to them), in the DFT code (69 atoms): 32 s on one H100.", "r²SCAN+rVV10 points that relax a cluster, with the search for lower states (first steps chosen on PET-OMat-S v1.0.0, corrected to them), in the DFT code, 2 runs (69 atoms): 34 to 56 s each on one H100.", "RPBE points that relax a cluster, with the search for lower states (first steps chosen on PET-OMat-S v1.0.0, corrected to them), in the DFT code, 2 runs (69 atoms): 27 to 28 s each on one H100.", "PBEsol single points of a cluster lifted off its slab, with the search for lower states, in the DFT code, 2 runs (5 atoms): 8 to 12 s each on one H100."]}